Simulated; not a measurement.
{"film": "amorphous In–Ga–Zn oxide (In:Ga:Zn = 10:1:1)", "defect": "one added Cl", "series": "Added Cl atoms in amorphous In–Ga–Zn oxide (In:Ga:Zn = 10:1:1), from site to site", "method": "Plane-wave PAW DFT in our DFT code, at the one k-point (¼, ¼, ¼) and at the film's own fixed lattice. r²SCAN found the structures, with the middle of a smooth cutoff at 330 eV in the searches and then at 540 eV. HSE06, DD-PBE0 and HISS are single points at those structures, at 510 eV. DD-PBE0 has 1/ε∞ = 0.25 of exact exchange, by the film's calculated ε∞, and HISS is a double range-separated hybrid. An even number of electrons was relaxed without spin, and then tested for a lower magnetic state in r²SCAN, but not in the hybrids. \"HSE06, relaxed\" is no single point, but has each structure converged again in HSE06. At each charge DFT relaxed starting structures about the site. Where a first round of those gave a form of the wanted sort, with an even number of electrons, a learned potential proposed more. The lowest form of that sort was taken, which needn't be the lowest in the cell. Where hops were searched, it then settled, step by step, into any lower minimum that it reaches with its charge kept, either over less than 0.2 eV or, if that minimum is no hop away, by a way no higher than its lowest hop. The film wasn't annealed about it. Only the ion Cl⁻ was searched, between the film's atoms or in the place of an O that it pushes out. The first starts lay within about 3.5 Å of the chosen O, and were followed wherever they relaxed to. A hop moves the defect by over 1.5 Å, or changes which anions are bonded to each other. It keeps its charge all the way, and in r²SCAN has a barrier back of at least 0.15 eV. Ways on which the charge leaves for a band weren't aimed at, and don't count. A move of under 2.5 Å counts only if the ion both loses a metal and gains one. Changing places with an O was hardly searched. A hop may only cross the void that it's in, and leaving that can take several times as much, so the lowest doesn't show how mobile it is. A hop's barrier is r²SCAN's highest saddle over the start, with no zero-point energy or correction for images. Where it has several, those within 0.1 eV of that one were tested too, and some lower ones, as where its prefactor is large. Its rate adds the waiting time over any of them that lengthens the wait by a quarter or more in some method. An untested one may still be the slowest. A rate is along that one way, and counts no time in any minimum but the start. A hop's end may fall further. A single hop may be undone, so these aren't the activation energies of diffusion. Climbing-image nudged elastic bands (NEBs) ran towards the likeliest neighbouring minima. A saddle was sought at each hump, and any that converged was relaxed down both sides, until saddles, or NEBs with no hump, joined the two ends, or a few rounds had run. The lowest hops found are given, with each sort of end in turn. Rates are from harmonic transition-state theory with quantum modes and no thermal expansion, times Skodje and Truhlar's tunnelling factor for a parabolic barrier. A prefactor is one saddle's rate divided by exp(−barrier/kT), so it includes the zero-point energy, which the barrier leaves out. Every method's rate has r²SCAN's prefactor, in which any other mode within 15 cm⁻¹ of zero counts as 15. The modes are the whole cell's, at the lower cutoff. Structures and charges are r²SCAN's. A way that was still unjoined after a few rounds of NEBs was dropped, unless those put it under every joined hop, in which case more were run. In, Ga and Zn count as bonded to O, F or N within 2.65, 2.35 and 2.5 Å, and to Cl within 0.35 more. Two anions are bonded within 2.1 Å, or 2.3 with Cl. A metal's count of O leaves out an added O₂. Its bond to O is broken or made if it passes that length by 0.15 Å on both sides.", "film's_making": "The film is modelled by 7 cubic, periodic and stoichiometric cells of 177 atoms, with no surface and no hydrogen of their own. A learned potential cooled each from a melt, at 30 K/ps from 1,900 to 700 K, at no pressure. Most compositions were cooled more slowly, but those like this one then tend to crystallise. 1 more of this film's cells was dropped for beginning to crystallise. r²SCAN relaxed the cells to zero pressure, though a cube keeps a shear stress of about 1 GPa, and aged them: it put a vacancy (neutral, and +2) or a proton at each O, or a hydride beside each metal atom, relaxed, undid that and relaxed again, and kept any form that was over 0.04 eV lower with no O–O or metal–metal bond. A wider search can still find lower ones. A sputtered or ALD film isn't made so, and its structure may differ.", "known_errors": "At 14 sites of seven such defects in two compositions, r²SCAN's search was repeated with about twice the starts and paths. Two, of F and Cl in an O's place, found lower starts and hadn't ended. Of the others' 14 lowest barriers, eight stayed within 0.05 eV, and six fell, by 3 to 23%, so a lower hop is often missed. Converged again in cells four times as large, in r²SCAN at the lower cutoff, 13 barriers moved by 0.06 eV (root mean square; 4% of their mean), and one of them by about 20%. Another, which moves 26 atoms, didn't converge there. At the same structures, 94 r²SCAN barriers, none of them O₂'s, differed in VASP by 0.05 eV (root mean square; 4% of their mean), and the oxide ion's by 9%. Against the RPA at the same structures, 131 barriers of F, Cl, N₂ and the oxide ion differed by 8% in r²SCAN, 4% in HSE06, 5% in DD-PBE0 and 14% in HISS (root mean squares, over their mean of 1.3 eV). These defects' prefactors weren't tested, and nor was the harmonic approximation.", "lab_check": "We know of no measured barrier or rate that is surely this defect's, so these values are unchecked.", "cell": {"atoms": "In60 Ga6 Zn6 O105", "side_Å": 13.36, "film's_density_g/cm³": 6.57}, "site": "cell 4, site 117, an O that was chosen at random, apart from its cell's others", "charges": [{"charge": "−1", "start": {"it_is": "a chloride ion", "its_anions": [{"atom": "Cl", "its_metals_(and_how_many_O_each_has)": "In at 2.64 Å (5 O), In at 2.72 Å (5 O), In at 2.94 Å (6 O)", "Bader_charge_e": -0.7}]}, "search": "21 relaxations at neighbouring places, 29 NEBs and 13 saddles, some of which may be the same", "hops": [{"hop": "Cl moves to another place", "its_move_Å": 4.38, "its_metals": {"kept": "none", "lost": "In3", "gained": "In3Zn"}, "saddles_on_the_way": 2, "film's_change": {"furthest_move": "Cl by 4.38 Å", "move_over_0.5_Å": "1 Cl, 3 O and 1 In", "bonds_broken": "2 In–O and 1 Zn–O", "bonds_made": "3 In–O"}, "saddle": {"its_unstable_mode_moves_most": "O", "its_anions": [{"atom": "Cl", "its_metals_(and_how_many_O_each_has)": "Zn at 2.25 Å (3 O), In at 2.66 Å (4 O), In at 2.90 Å (5 O)", "Bader_charge_e": -0.66}], "moving_O's_metals": "In at 2.08 Å (4 O), In at 2.09 Å (6 O), In at 2.28 Å (6 O)", "atoms_within_3.5_Å_of_the_moving_O_xyz": "O 0.00 0.00 0.00; In -0.84 1.83 0.52; In -0.60 -0.75 -1.85; In 1.93 -1.02 0.67; O 0.55 -2.35 -0.12; O -1.79 1.50 -1.27; O 1.02 2.58 0.01; In -0.77 -2.35 1.60; In 1.74 1.66 -1.72; O 2.89 0.34 -0.59; Cl -1.33 0.30 2.65; O 1.16 -0.12 -2.86; O 1.04 -1.55 2.54", "imaginary_wavenumber_cm⁻¹": 95}, "end": {"it_is": "a chloride ion", "its_anions": [{"atom": "Cl", "its_metals_(and_how_many_O_each_has)": "Zn at 2.30 Å (3 O), In at 2.67 Å (5 O), In at 2.85 Å (4 O), In at 2.94 Å (6 O)", "Bader_charge_e": -0.67}]}, "end_over_the_start_eV": {"r²SCAN": 1.08, "HSE06": 1.15, "DD-PBE0": 1.15, "HISS": 1.3, "HSE06, relaxed": 1.09}, "barrier_eV": {"r²SCAN": 2.05, "HSE06": 2.02, "DD-PBE0": 2.03, "HISS": 2.09, "HSE06, relaxed": 1.98}, "barrier's_range_across_methods": {"eV": 0.11, "percent_of_their_mean": 6}, "zero-point_change_eV": 0.02, "rates": {"100 °C": {"prefactor_THz": 2.9, "log10_of_the_rate_per_second": {"r²SCAN": -15.2, "HSE06": -14.9, "DD-PBE0": -14.9, "HISS": -15.8, "HSE06, relaxed": -14.3}, "range_in_decades": 1.5}, "250 °C": {"prefactor_THz": 3.3, "log10_of_the_rate_per_second": {"r²SCAN": -7.2, "HSE06": -7.0, "DD-PBE0": -7.0, "HISS": -7.6, "HSE06, relaxed": -6.5}, "range_in_decades": 1.1}, "400 °C": {"prefactor_THz": 3.5, "log10_of_the_rate_per_second": {"r²SCAN": -2.8, "HSE06": -2.6, "DD-PBE0": -2.6, "HISS": -3.1, "HSE06, relaxed": -2.3}, "range_in_decades": 0.9}}}, {"hop": "Cl moves to another place", "its_move_Å": 2.01, "its_metals": {"kept": "In", "lost": "In2", "gained": "In2"}, "saddles_on_the_way": 2, "film's_change": {"furthest_move": "O by 3.12 Å", "move_over_0.5_Å": "2 O, 1 Cl and 1 In", "bonds_broken": "3 In–O", "bonds_made": "3 In–O"}, "saddle": {"its_unstable_mode_moves_most": "O", "its_anions": [{"atom": "Cl", "its_metals_(and_how_many_O_each_has)": "In at 2.42 Å (4 O), In at 2.51 Å (5 O), In at 2.95 Å (5 O)", "Bader_charge_e": -0.62}], "moving_O's_metals": "In at 2.00 Å (6 O), In at 2.00 Å (5 O)", "atoms_within_3.5_Å_of_the_moving_O_xyz": "O 0.00 0.00 0.00; In 0.12 -1.71 1.03; In -0.38 0.91 -1.74; Cl -0.58 2.35 0.82; O 1.48 -2.19 -0.77; O -1.93 -2.06 0.41; O 2.00 -1.15 1.99; O 1.26 2.17 -1.75; In 2.65 1.92 -0.29; O 0.34 -0.40 -3.28; In -2.51 1.26 1.78; O -2.28 0.24 -2.43; In -3.07 -0.98 -0.97; O 3.23 -0.02 -1.33", "imaginary_wavenumber_cm⁻¹": 133}, "end": {"it_is": "a chloride ion", "its_anions": [{"atom": "Cl", "its_metals_(and_how_many_O_each_has)": "In at 2.42 Å (5 O), In at 2.58 Å (5 O), In at 2.70 Å (5 O)", "Bader_charge_e": -0.65}]}, "end_over_the_start_eV": {"r²SCAN": 1.41, "HSE06": 1.33, "DD-PBE0": 1.33, "HISS": 1.28, "HSE06, relaxed": 1.29}, "barrier_eV": {"r²SCAN": 2.4, "HSE06": 2.3, "DD-PBE0": 2.3, "HISS": 2.25, "HSE06, relaxed": 2.28}, "barrier's_range_across_methods": {"eV": 0.15, "percent_of_their_mean": 7}, "zero-point_change_eV": 0.0, "rates": {"100 °C": {"prefactor_THz": 73.0, "log10_of_the_rate_per_second": {"r²SCAN": -18.6, "HSE06": -17.2, "DD-PBE0": -17.2, "HISS": -16.5, "HSE06, relaxed": -16.9}, "range_in_decades": 2.1}, "250 °C": {"prefactor_THz": 85.0, "log10_of_the_rate_per_second": {"r²SCAN": -9.2, "HSE06": -8.2, "DD-PBE0": -8.3, "HISS": -7.8, "HSE06, relaxed": -8.0}, "range_in_decades": 1.5}, "400 °C": {"prefactor_THz": 91.0, "log10_of_the_rate_per_second": {"r²SCAN": -4.0, "HSE06": -3.2, "DD-PBE0": -3.3, "HISS": -2.9, "HSE06, relaxed": -3.1}, "range_in_decades": 1.2}}}], "barriers_of_the_other_hops_that_were_found,_in_r²SCAN_at_the_lower_cutoff_eV": [2.84, 3.01]}], "note_on_the_runs": "A run of rough relaxations has up to four, with the time of all and the steps of the longest.", "run_times": ["rough r²SCAN relaxations of a search, in our DFT code, 6 runs (178 atoms): 773 to 1,373 s each on 4 vCPUs (AMD EPYC, Intel Xeon).", "rough r²SCAN bands, with their saddles and descents, in our DFT code, 29 runs (178 atoms): 285 to 3,547 s each on 4 vCPUs (AMD EPYC, Intel Xeon).", "r²SCAN saddle search and single point, in our DFT code, 2 runs (178 atoms): 299 to 332 s each on 8 vCPUs (AMD EPYC, Intel Xeon).", "single points in HSE06, DD-PBE0, HISS, with the search for lower states, in our DFT code, 4 runs (178 atoms): 50 to 64 s each on one H100.", "HSE06 saddle search and single point, in our DFT code, 2 runs (178 atoms): 36 to 41 s each on one H100.", "r²SCAN relaxation and single point, in our DFT code, 2 runs (178 atoms): 253 to 635 s each on 8 vCPUs (Intel Xeon).", "HSE06 relaxation and single point, in our DFT code, 2 runs (178 atoms): 30 to 34 s each on one H100.", "the whole cell's rough r²SCAN force constants, by finite differences, in our DFT code, 3 runs (178 atoms): 229 to 275 s each on one H100."]}